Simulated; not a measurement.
{"series": "Adsorption of compounds of Mo on hydroxylated β-Ga₂O₃(010), with 5.8 terminal OH and 5.8 bridging OH per nm²", "what_changes": "the ligands", "about": "These values are gathered from the members' own records, and the series may have further members that aren't given here. A pair of members is compared in the methods that have both. The methods disagree on it if two put it in opposite orders, each by more than any stated margin, and it's otherwise too close to tell if one is within that margin. Signs are counted likewise. A percentage is null where the mean size is within the margin. Agreement between methods doesn't show that they're right.", "quantities": [{"quantity": "adsorption energy, in eV", "methods_and_checks": ["Plane-wave PAW DFT, with one adsorbate in a periodic slab's cell. A learned potential proposed the poses, r²SCAN+rVV10 relaxed the best, and the other functionals took its lowest structure, which they relaxed again on metals and left as it was elsewhere, so another form may be lower in them. Each value is for the lowest structure found in which the adsorbate stays whole, counted from the clean slab and the free adsorbate, and is negative for binding. A member that reacted in every start, or in effect in its lowest structure, is missing. Reactions weren't searched for and no barrier was calculated, so a member with no remark on a lower product may be only metastable too. Members can also differ in their cell, as each one's coverage shows, and unlike surfaces in their slab's thickness and in how fully they're ended."], "members": [{"member": "MoO2Cl2", "note": "0.7 per nm²; Mo bonded to the surface's O at 2.26 Å, hydrogen-bonded; counted from a metastable form of the clean slab; its class is unchecked against measurements", "r²SCAN+rVV10": -1.6, "rev-vdW-DF2": -1.29, "RPBE-D3": -1.26, "HSE06-D3": -1.7, "ωB97M-V": -1.71}, {"member": "MoCl5", "note": "0.7 per nm²; Mo bonded to the surface's O at 1.74 Å, hydrogen-bonded, with 1 Mo–Cl bond much stretched, with 2 Ga–O and 1 O–H bonds of the slab opened; counted from a metastable form of the clean slab; the search also met a lower product of a reaction, at -2.67 eV in r²SCAN+rVV10; its class is unchecked against measurements; its own record has a doubt", "r²SCAN+rVV10": -2.56, "rev-vdW-DF2": -2.08, "RPBE-D3": -2.04, "HSE06-D3": -2.67, "ωB97M-V": -2.68}, {"member": "MoF6", "note": "0.7 per nm²; Mo bonded to the surface's O at 1.81 Å, with 1 O–H bond of the slab opened, reaching below the outermost atoms; counted from a metastable form of the clean slab; the search also met a lower product of a reaction, at -1.61 eV in r²SCAN+rVV10; its class is unchecked against measurements", "r²SCAN+rVV10": -1.54, "rev-vdW-DF2": -0.83, "RPBE-D3": -0.53, "HSE06-D3": -1.18, "ωB97M-V": -1.48}, {"member": "Mo(CO)6", "note": "0.7 per nm²; hydrogen-bonded; counted from a metastable form of the clean slab; its class is unchecked against measurements", "r²SCAN+rVV10": -0.77, "rev-vdW-DF2": -0.52, "RPBE-D3": -0.6, "HSE06-D3": -0.73, "ωB97M-V": -0.78}], "agreement": {"margin": 0.05, "all methods": {"on_each_member's_sign": {"agree": 4, "disagree": 0}, "on_each_pair's_order": {"agree": 5, "disagree": 1}}, "rev-vdW-DF2 against r²SCAN+rVV10": {"on_each_member's_sign": {"agree": 4, "disagree": 0}, "on_each_pair's_order": {"agree": 6, "disagree": 0}, "mean_difference": 0.438, "mean_absolute_difference_as_percent_of_the_mean_size": 27.0, "mean_absolute_difference_in_changes_between_members_as_percent_of_their_mean_size": 28.5}, "RPBE-D3 against r²SCAN+rVV10": {"on_each_member's_sign": {"agree": 4, "disagree": 0}, "on_each_pair's_order": {"agree": 5, "disagree": 1}, "mean_difference": 0.51, "mean_absolute_difference_as_percent_of_the_mean_size": 31.5, "mean_absolute_difference_in_changes_between_members_as_percent_of_their_mean_size": 49.7}, "HSE06-D3 against r²SCAN+rVV10": {"on_each_member's_sign": {"agree": 4, "disagree": 0}, "on_each_pair's_order": {"agree": 6, "disagree": 0}, "mean_difference": 0.0475, "mean_absolute_difference_as_percent_of_the_mean_size": 9.4, "mean_absolute_difference_in_changes_between_members_as_percent_of_their_mean_size": 28.5}, "ωB97M-V against r²SCAN+rVV10": {"on_each_member's_sign": {"agree": 4, "disagree": 0}, "on_each_pair's_order": {"agree": 6, "disagree": 0}, "mean_difference": -0.045, "mean_absolute_difference_as_percent_of_the_mean_size": 4.6, "mean_absolute_difference_in_changes_between_members_as_percent_of_their_mean_size": 11.8}}}]}